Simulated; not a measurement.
{"reaction": "VCl4 + BH3 → VHCl3 + BH2Cl", "what": "Exchange of ligands in the gas: Cl on V changes places with H on the B of BH3.", "about": "One reaction of two uncharged molecules in the gas. The first is a precursor for atomic layer or chemical vapour deposition, a fragment of one or the product of its earlier exchanges, and the other a co-reactant, etchant, by-product or radical that it may meet. Such reactions run where doses overlap, and are only analogues of those on a surface. The reaction was listed by rule, so the same pair may react faster in another way, and its molecules may never have been made. Each is taken as a monomer, though some, such as BH3 and many of Al's, dimerise. Formulas show which atoms are joined, and no multiple bonds.", "method": {"program": "PySCF 2.15.1, in Gaussian basis sets with density fitting. Elements beyond Kr have scalar-relativistic core potentials, and lighter ones no relativity.", "search": "The learned potential OrbMol-v2 searched each molecule's shapes, conformers and spins. It sought the path from random guesses with the bonds half made, and by drawing the free molecules together, and followed each saddle down on both sides. Isomers of one complex are taken to interconvert freely.", "structures": "The lowest few forms of each molecule and the lowest path's saddles were relaxed in ωB97X-D3(BJ), in def2-TZVP with def2-SVP on C and H. So were that path's intermediates, and the reactants' complex and the deepest one where the potential binds them by over 34 kJ/mol, in one whole spin. That functional also gave the harmonic vibrations (by finite differences), the dipoles, the Mayer bond orders and the Hirshfeld charges, whose free atoms are spherical, spin-restricted Hartree–Fock ones.", "energies": "Single points on those structures in def2-TZVPD, with no counterpoise correction. ωB97M-V is the main method, and each molecule has the spin that is lowest in it. Open shells are unrestricted, and so is a singlet saddle, pair's complex or molecule with a partly filled d shell, where ωB97X-D3(BJ) finds that lower. Those states were tested for stability only in that functional, from which the others start. The d⁰ molecules of Cr, Ru and Os were tested too, unless a doubt says otherwise, but are taken as open shells only where all four functionals prefer that by 8 kJ/mol or more, since exact exchange favours it. Other singlet molecules are restricted and untested. r²SCAN has no exact exchange, and usually puts barriers too low. Spin–orbit coupling is left out, but for the levels of free O, OH and halogen atoms, which are from separate first-order PBE0 runs in our DFT code.", "CCSD(T)": "On restricted Hartree–Fock orbitals with a frozen core, in def2-TZVPP, plus MP2's change on going to def2-QZVPP. It isn't extrapolated to a complete basis. Transition metals' outer s and p shells, and the d shells of Ga to Br and In to I, are correlated in these valence bases with no counterpoise correction, which overbinds their saddles and complexes (by up to 26 kJ/mol, or 39%, in a few tests in MP2).", "thermal_terms": "Ideal gases at 1 bar, of rigid rotors with unscaled harmonic vibrations, each in one conformer. The entropy of modes under about 100 cm⁻¹ is damped by Grimme's formula. All the methods share these terms.", "rates": "Transition-state theory from the free reactants over each saddle, with Eckart's tunnelling. That is in series with their meeting, as hard spheres 5 Å across, and with the products' parting, by detailed balance with such a meeting (or for a single product, with its falling apart at kT/h). They're forward rates, in the limit of high pressure, with any complex in a steady state. An error of 10 kJ/mol changes one eightfold at 300 °C. The shared entropies' error can be tenfold too, and isn't in the spread."}, "known_errors": ["Against measurements on small molecules, ωB97M-V missed three of our five marks. Its reaction enthalpies are off by 7 kJ/mol on average (8%) in 27 cases with no transition metal, which passed, and by 20 (24%) in 14 with one, which missed. Its 16 rates of abstraction are off threefold on average, which passed. Its 12 other rates are off twentyfold, and their changes between like cases by 106%, which missed. The worst are its only two of transition metals: Ti(NMe2)4 with NH3 is ten million times too slow, for no known reason, and Fe(CO)4 with H2, which changes spin, 20,000 times too fast. Its 20 activation energies are off by 7 kJ/mol (42%), which missed. In that order CCSD(T), which lacks that Ti case, is off by 6%, 16%, elevenfold, eightfold and 21%. Four more cases have no calculated rate. Nearly all the rates are of silanes and germanes, and none is of Mo, W, Ru, Rh or Ir, nor of an exchange between centres, a silylation, an addition to an oxo or a transfer of O.", "In 47 random cases with a rate, most of them small, a separate search from other random starts gave one over ten times higher in 1 (2%), by 300,000 times, and over ten times lower in 2.", "DFT refines only the potential's lowest saddle for a stage, unless that fails. "], "molecules": {"VCl4": {"spin": "doublet", "reacting_bonds": ["V–Cl 2.12 Å, order 1.20"], "charges_e": ["V +0.34"], "dipole_D": 0.0, "symmetry_number": 12}, "BH3": {"spin": "singlet", "reacting_bonds": ["B–H 1.20 Å, order 0.98"], "charges_e": ["B +0.18"], "dipole_D": 0.0, "symmetry_number": 6}, "VHCl3": {"spin": "doublet", "reacting_bonds": ["V–H 1.58 Å, order 0.96"], "charges_e": ["V +0.35"], "dipole_D": 0.64, "symmetry_number": 1}, "BH2Cl": {"spin": "singlet", "reacting_bonds": ["B–Cl 1.74 Å, order 1.32"], "charges_e": ["B +0.17"], "dipole_D": 0.64, "symmetry_number": 2}}, "reaction_enthalpy_at_298_K_kJ_mol": {"ωB97M-V": 21.5, "PW6B95-D3(BJ)": 32.7, "PBE0-D3(BJ)": 32.4, "r²SCAN-D4": 46.2, "CCSD(T)": 33.8, "range": "24.7 kJ/mol, 74% of their mean size", "signs": "agree"}, "of_which_zero_point_kJ_mol": -0.7, "reaction_entropy_at_298_K_J_mol_K": 42.7, "ωB97M-V_reaction_free_energy_at_1_bar_kJ_mol": {"100 °C": 5.6, "200 °C": 1.4, "300 °C": -2.8, "400 °C": -7.0}, "paths": [{"whole_spin": "doublet", "tries": 192, "path": "The lowest that one search found. A lower one may exist.", "another_search": "Those tries were in two searches, and the other's path is 3.7 powers of ten slower at 300 °C in ωB97M-V.", "stages": [{"no_barrier": "On the potential the free reactants can fall together into an intermediate with both the old and the new bonds with no barrier. ωB97X-D3(BJ) single points at 22 places on that approach, from +2 to -59 kJ/mol over those molecules in their lowest spins, show none over 4 kJ/mol, though one between two of them wouldn't show, and that functional and basis tend to bind more than ωB97M-V does."}, {"no_barrier": "On the potential the free products can fall together into an intermediate with both the old and the new bonds with no barrier. ωB97X-D3(BJ) single points at 20 places on that approach, from +3 to -112 kJ/mol over those molecules in their lowest spins, show none over 4 kJ/mol, though one between two of them wouldn't show, and that functional and basis tend to bind more than ωB97M-V does."}]}], "rates": {"caution": "Some of these results are doubtful; see the notes after them.", "no_saddle": "The methods enter only by the reaction's free energy, so their agreement says nothing of the rate's error.", "°C": [100, 200, 300, 400], "log10_rate_constant_cm3_per_molecule_and_s": {"ωB97M-V": [-10.3, -9.7, -9.4, -9.3], "PW6B95-D3(BJ)": [-11.8, -10.8, -10.2, -9.7], "PBE0-D3(BJ)": [-11.7, -10.8, -10.1, -9.7], "r²SCAN-D4": [-13.7, -12.3, -11.3, -10.7], "CCSD(T)": [-11.9, -10.9, -10.2, -9.8], "range": [3.4, 2.6, 1.9, 1.4]}, "ωB97M-V_log10_chance_per_collision": [-1.1, -0.5, -0.3, -0.2], "ωB97M-V_limited_at_300_°C_by": "the reactants' meeting, so this is only a ceiling, and the need to line up can make the real rate far lower", "notes_on_the_results": {"caution": ["The other search's path has a saddle, whose enthalpy in ωB97M-V is +16 kJ/mol over the free reactants, and gives a log10 rate constant of -13.1 at 300 °C. The path here may go through as narrow a pass, whose entropy its ceiling leaves out, so the real rate may be as low as that."]}}, "doubts": ["Some of these results are doubtful; see the notes after them."], "notes_on_the_results": {"doubts": ["The other search's path has a saddle, whose enthalpy in ωB97M-V is +16 kJ/mol over the free reactants, and gives a log10 rate constant of -13.1 at 300 °C. The path here may go through as narrow a pass, whose entropy its ceiling leaves out, so the real rate may be as low as that."]}, "run_times": ["search over shapes, conformers and spins, with the learned potential OrbMol-v2, 4 runs (4 to 5 atoms): 12 to 15 s each on 4 vCPUs (AMD EPYC).", "ωB97X-D3(BJ) relaxations and vibrations, and single points in four functionals, in PySCF, 2 runs (5 atoms): 1,174 to 1,473 s each on 16 vCPUs (AMD EPYC).", "ωB97X-D3(BJ) relaxations and vibrations, and single points in four functionals, in PySCF, 2 runs (4 atoms): 14 to 18 s each on 4 vCPUs (AMD EPYC).", "search for a reaction's path, with the learned potential OrbMol-v2, 2 runs (9 atoms): 180 to 254 s each on 16 vCPUs (AMD EPYC).", "ωB97X-D3(BJ) single points along a path, in PySCF, 3 runs (9 atoms): 1,501 to 2,454 s each on 8 vCPUs (Intel Xeon).", "ωB97X-D3(BJ) saddle search and vibrations, and single points in four functionals, in PySCF (9 atoms): 4,741 s on 8 vCPUs (AMD EPYC).", "ωB97X-D3(BJ) relaxation of a complex, its vibrations, and single points in four functionals, in PySCF, 2 runs (9 atoms): 945 to 1,484 s each on 8 vCPUs (AMD EPYC, Intel Xeon).", "CCSD(T) in a triple-zeta basis, and MP2 in that and a quadruple-zeta one, in PySCF, 2 runs (5 to 9 atoms): 1,259 to 16,990 s each on 16 vCPUs (Intel Xeon).", "CCSD(T) in a triple-zeta basis, and MP2 in that and a quadruple-zeta one, in PySCF, 2 runs (4 atoms): 5 to 42 s each on 4 vCPUs (AMD EPYC).", "CCSD(T) in a triple-zeta basis, and MP2 in that and a quadruple-zeta one, in PySCF (5 atoms): 1,001 s on 8 vCPUs (Intel Xeon)."]}